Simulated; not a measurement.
{"series": "Rh clusters on bare bixbyite In₂O₃(111)", "what_changes": "the number of atoms", "about": "These values are gathered from the members' own records, and the series may have further members that aren't given here. A pair of members is compared in the methods that have both. The methods disagree on it if two put it in opposite orders, each by more than any stated margin, and it's otherwise too close to tell if one is within that margin. Signs are counted likewise. A percentage is null where the mean size is within the margin. Agreement between methods doesn't show that they're right.", "quantities": [{"quantity": "energy per atom over the bulk metal, in eV", "methods_and_checks": ["Slab DFT in our DFT code, on the lowest flat and heaped clusters that a search with learned potentials and DFT found. Each semilocal method relaxed those, and any hybrid's or VASP's values are single points. A positive binding is a gain. One that breaks or much stretches a bond of the slab counts as reacted, and is used only where no other was found, or where most clusters react. A cluster is heaped if an atom sits on top of others, or stands over 1.2 Å above one and clearly further from the slab, so an upright one counts. Any other is called flat, and can be tilted, puckered or even three-dimensional. Either may be a saddle. This method missed our own marks against measurements. In r²SCAN+rVV10, dimers' binding on metals had a median error of 47% (0.09 eV; always guessing the measured median gives 34%), too strong in 6 of 14, with the right sign in 10 of 11 changes over 0.1 eV. Lone atoms' binding, nearly all on metals, had a median error of 26% (0.53 eV; always guessing the measured median gives 15%), too strong in 21 of 26, with the right sign in 48 of 62 changes over 0.1 eV. Whether the flat cluster of six is the lower gave the observed wetting in 50 of 59 pairs, and wrongly said 'wets' in 9 and 'does not wet' in 0, while guessing that metals alone are wetted gets 50. No nitride, silica or passivated face was among these. The search can miss a form's lowest cluster, and the slab, its mesh or a sheet's cell can be too small. A search of twice the effort from another seed, on 25 random pairs whose surface mostly stays intact, ended over 0.1 eV lower for 8 of 129 structures and as much higher for 1 (by at most 1.2 eV, or 11% of that one's binding against free atoms). It found 6 forms that the first hadn't, and missed 3. With a denser mesh (and a metal one layer thicker) or a wider sheet, the binding per atom of 12 clusters of four against free atoms moved by at most 0.09 eV (2%). Heaped less flat moved by at most 0.11 eV (10% of its mean size), but for one case whose new search missed the lowest heap, by 2.0 eV."], "members": [{"member": "2 atoms", "note": "The cluster that the energies use lies wholly beneath the slab's top layer, so they say nothing of how the metal binds to this surface or wets it. The surface reacts, and a lower structure may well have been missed.", "r²SCAN+rVV10": 2.2, "PBEsol": 1.91, "rev-vdW-DF2": 1.52}, {"member": "3 atoms", "note": "The surface reacts, and a lower structure may well have been missed.", "r²SCAN+rVV10": 2.02, "PBEsol": 1.96, "rev-vdW-DF2": 1.94}], "agreement": {"margin": 0.04, "all methods": {"on_each_member's_sign": {"agree": 2, "disagree": 0}, "on_each_pair's_order": {"agree": 0, "disagree": 1}}, "PBEsol against r²SCAN+rVV10": {"on_each_member's_sign": {"agree": 2, "disagree": 0}, "on_each_pair's_order": {"agree": 0, "disagree": 1}, "mean_difference": -0.175, "mean_absolute_difference_as_percent_of_the_mean_size": 8.3, "mean_absolute_difference_in_changes_between_members_as_percent_of_their_mean_size": 127.8}, "rev-vdW-DF2 against r²SCAN+rVV10": {"on_each_member's_sign": {"agree": 2, "disagree": 0}, "on_each_pair's_order": {"agree": 0, "disagree": 1}, "mean_difference": -0.38, "mean_absolute_difference_as_percent_of_the_mean_size": 18.0, "mean_absolute_difference_in_changes_between_members_as_percent_of_their_mean_size": 333.3}}}]}